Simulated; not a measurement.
{"series": "Wet etching by H₂O₂ with HCl, as an oxidant, with 3 further water molecules: Si–H, with OH or SiH₃ on the centre", "what_changes": "the number of SiH₃ groups on the centre", "about": "These values are gathered from the members' own records, and the series may have further members that aren't given here. A pair of members is compared in the methods that have both. The methods disagree on it if two put it in opposite orders, each by more than any stated margin, and it's otherwise too close to tell if one is within that margin. Signs are counted likewise. A percentage is null where the mean size is within the margin. Agreement between methods doesn't show that they're right.", "quantities": [{"quantity": "the free-energy barrier at 25 °C, in kJ/mol, as the largest rise from the separate reactants, their complex or an intermediate", "methods_and_checks": ["Each cluster is a free molecule, whose name gives the bond that breaks after a dash, or as atoms 1 and 2 of its SMILES, and one step's rate isn't a film's etch rate. The functionals' values are def2-TZVPD single points by PySCF 2.15.1, in SMD water unless another continuum is named, on B3LYP-D4's structures, which a learned potential proposed, and with B3LYP-D4's vibrations. Any CCSD(T) is Psi4 1.11's DLPNO, with MP2's correction to the basis limit and ωB97M-V's solvation. The separate reactants are the cluster alone, and the etchant with its waters, each at 1 mol/L but for water, which is pure. Every method's barrier is along the path whose top is the lowest found by ωB97M-V, though it may start from a minimum beside that path, and every method's highest free energy is on that same path, which needn't be the lowest by the other methods. These calculations missed their check against measurements. ωB97M-V's barriers are 13 kJ/mol (17%) off on average for molecules in water, and order 49 of 53 clearly different pairs rightly, but its differences are about as far off as the measured ones are large. Against films' etch rates it's 27 kJ/mol (30%) off for Si, Ge and their compounds, and 44 (54%) too low for metals' oxides. It orders only 24 of 35 clear pairs of films rightly, and wrongly makes nitride faster than silica in dilute HF, and Ge slower than Si in H₂O₂.", "In our oxidations by peroxides, ωB97M-V is on average 14 kJ/mol (about 12% of the barrier) above CCSD(T) at 100 highest saddles whose O–O is over 1.7 Å, by up to 49, but on average level with it at 292 shorter ones. So a barrier with a long O–O is probably too high, and its choice between two mechanisms with unlike O–O lengths is unreliable.", "The products' complex is the lowest oxidised form that was found, which may lie further steps beyond the last saddle.", "The etchant's parts start together, and the cost of bringing them together from a dilute bath is left out."], "members": [{"member": "Si(OH)₃–H", "note": "Oxidation in several steps. Its zero leaves out the coming together of Cl⁻, H₃O⁺ and H₂O₂ from a dilute bath, whose free energy is +42 kJ/mol by ωB97M-V at 1 mol/L, from three waters round each.", "ωB97M-V": 111.8, "PBE0-D3(BJ)": 95.8, "r²SCAN-D4": 63.8, "LC-ωPBE-D3(BJ)": 126.4, "CCSD(T)": 107.3, "ωB97M-V in C-PCM": 105.4}, {"member": "Si(SiH₃)(OH)₂–H", "note": "Oxidation in several steps. Its zero leaves out the coming together of Cl⁻, H₃O⁺ and H₂O₂ from a dilute bath, whose free energy is +42 kJ/mol by ωB97M-V at 1 mol/L, from three waters round each.", "ωB97M-V": 107.6, "PBE0-D3(BJ)": 93.3, "r²SCAN-D4": 63.2, "LC-ωPBE-D3(BJ)": 120.8, "CCSD(T)": 104.2, "ωB97M-V in C-PCM": 102.7}, {"member": "Si(SiH₃)₂(OH)–H", "note": "Oxidation in several steps. Its zero leaves out the coming together of Cl⁻, H₃O⁺ and H₂O₂ from a dilute bath, whose free energy is +42 kJ/mol by ωB97M-V at 1 mol/L, from three waters round each.", "ωB97M-V": 104.8, "PBE0-D3(BJ)": 96.0, "r²SCAN-D4": 69.8, "LC-ωPBE-D3(BJ)": 118.7, "ωB97M-V in C-PCM": 98.0}, {"member": "Si(SiH₃)₃–H", "note": "Oxidation in one step. Its zero leaves out the coming together of Cl⁻, H₃O⁺ and H₂O₂ from a dilute bath, whose free energy is +42 kJ/mol by ωB97M-V at 1 mol/L, from three waters round each.", "ωB97M-V": 139.1, "PBE0-D3(BJ)": 117.2, "r²SCAN-D4": 85.1, "LC-ωPBE-D3(BJ)": 159.7, "ωB97M-V in C-PCM": 138.7}], "agreement": {"margin": 4.0, "all methods": {"on_each_member's_sign": {"agree": 4, "disagree": 0}, "on_each_pair's_order": {"agree": 3, "disagree": 2, "too_close_to_tell": 1}}, "PBE0-D3(BJ) against ωB97M-V": {"on_each_member's_sign": {"agree": 4, "disagree": 0}, "on_each_pair's_order": {"agree": 3, "disagree": 0, "too_close_to_tell": 3}, "mean_difference": -15.2, "mean_absolute_difference_as_percent_of_the_mean_size": 13.2, "mean_absolute_difference_in_changes_between_members_as_percent_of_their_mean_size": 38.3}, "r²SCAN-D4 against ωB97M-V": {"on_each_member's_sign": {"agree": 4, "disagree": 0}, "on_each_pair's_order": {"agree": 3, "disagree": 1, "too_close_to_tell": 2}, "mean_difference": -45.3, "mean_absolute_difference_as_percent_of_the_mean_size": 39.2, "mean_absolute_difference_in_changes_between_members_as_percent_of_their_mean_size": 56.6}, "LC-ωPBE-D3(BJ) against ωB97M-V": {"on_each_member's_sign": {"agree": 4, "disagree": 0}, "on_each_pair's_order": {"agree": 5, "disagree": 0, "too_close_to_tell": 1}, "mean_difference": 15.6, "mean_absolute_difference_as_percent_of_the_mean_size": 13.4, "mean_absolute_difference_in_changes_between_members_as_percent_of_their_mean_size": 21.4}, "ωB97M-V in C-PCM against ωB97M-V": {"on_each_member's_sign": {"agree": 4, "disagree": 0}, "on_each_pair's_order": {"agree": 4, "disagree": 0, "too_close_to_tell": 2}, "mean_difference": -4.62, "mean_absolute_difference_as_percent_of_the_mean_size": 4.0, "mean_absolute_difference_in_changes_between_members_as_percent_of_their_mean_size": 19.3}, "CCSD(T) against ωB97M-V": {"on_each_member's_sign": {"agree": 2, "disagree": 0}, "on_each_pair's_order": {"agree": 0, "disagree": 0, "too_close_to_tell": 1}, "mean_difference": -3.95, "mean_absolute_difference_as_percent_of_the_mean_size": 3.6, "mean_absolute_difference_in_changes_between_members_as_percent_of_their_mean_size": 26.2}}}, {"quantity": "the path's highest free energy above the separate reactants at 25 °C, in kJ/mol", "methods_and_checks": ["Each cluster is a free molecule, whose name gives the bond that breaks after a dash, or as atoms 1 and 2 of its SMILES, and one step's rate isn't a film's etch rate. The functionals' values are def2-TZVPD single points by PySCF 2.15.1, in SMD water unless another continuum is named, on B3LYP-D4's structures, which a learned potential proposed, and with B3LYP-D4's vibrations. Any CCSD(T) is Psi4 1.11's DLPNO, with MP2's correction to the basis limit and ωB97M-V's solvation. The separate reactants are the cluster alone, and the etchant with its waters, each at 1 mol/L but for water, which is pure. Every method's barrier is along the path whose top is the lowest found by ωB97M-V, though it may start from a minimum beside that path, and every method's highest free energy is on that same path, which needn't be the lowest by the other methods. These calculations missed their check against measurements. ωB97M-V's barriers are 13 kJ/mol (17%) off on average for molecules in water, and order 49 of 53 clearly different pairs rightly, but its differences are about as far off as the measured ones are large. Against films' etch rates it's 27 kJ/mol (30%) off for Si, Ge and their compounds, and 44 (54%) too low for metals' oxides. It orders only 24 of 35 clear pairs of films rightly, and wrongly makes nitride faster than silica in dilute HF, and Ge slower than Si in H₂O₂.", "In our oxidations by peroxides, ωB97M-V is on average 14 kJ/mol (about 12% of the barrier) above CCSD(T) at 100 highest saddles whose O–O is over 1.7 Å, by up to 49, but on average level with it at 292 shorter ones. So a barrier with a long O–O is probably too high, and its choice between two mechanisms with unlike O–O lengths is unreliable.", "The products' complex is the lowest oxidised form that was found, which may lie further steps beyond the last saddle.", "The etchant's parts start together, and the cost of bringing them together from a dilute bath is left out."], "members": [{"member": "Si(OH)₃–H", "ωB97M-V": 111.8, "PBE0-D3(BJ)": 95.8, "r²SCAN-D4": 63.8, "LC-ωPBE-D3(BJ)": 126.4, "CCSD(T)": 107.3, "ωB97M-V in C-PCM": 105.4}, {"member": "Si(SiH₃)(OH)₂–H", "ωB97M-V": 107.6, "PBE0-D3(BJ)": 93.3, "r²SCAN-D4": 63.2, "LC-ωPBE-D3(BJ)": 120.8, "CCSD(T)": 104.2, "ωB97M-V in C-PCM": 102.7}, {"member": "Si(SiH₃)₂(OH)–H", "ωB97M-V": 104.8, "PBE0-D3(BJ)": 96.0, "r²SCAN-D4": 69.8, "LC-ωPBE-D3(BJ)": 118.7, "ωB97M-V in C-PCM": 98.0}, {"member": "Si(SiH₃)₃–H", "ωB97M-V": 139.1, "PBE0-D3(BJ)": 117.2, "r²SCAN-D4": 85.1, "LC-ωPBE-D3(BJ)": 159.7, "ωB97M-V in C-PCM": 138.7}], "agreement": {"margin": 4.0, "all methods": {"on_each_member's_sign": {"agree": 4, "disagree": 0}, "on_each_pair's_order": {"agree": 3, "disagree": 2, "too_close_to_tell": 1}}, "PBE0-D3(BJ) against ωB97M-V": {"on_each_member's_sign": {"agree": 4, "disagree": 0}, "on_each_pair's_order": {"agree": 3, "disagree": 0, "too_close_to_tell": 3}, "mean_difference": -15.2, "mean_absolute_difference_as_percent_of_the_mean_size": 13.2, "mean_absolute_difference_in_changes_between_members_as_percent_of_their_mean_size": 38.3}, "r²SCAN-D4 against ωB97M-V": {"on_each_member's_sign": {"agree": 4, "disagree": 0}, "on_each_pair's_order": {"agree": 3, "disagree": 1, "too_close_to_tell": 2}, "mean_difference": -45.3, "mean_absolute_difference_as_percent_of_the_mean_size": 39.2, "mean_absolute_difference_in_changes_between_members_as_percent_of_their_mean_size": 56.6}, "LC-ωPBE-D3(BJ) against ωB97M-V": {"on_each_member's_sign": {"agree": 4, "disagree": 0}, "on_each_pair's_order": {"agree": 5, "disagree": 0, "too_close_to_tell": 1}, "mean_difference": 15.6, "mean_absolute_difference_as_percent_of_the_mean_size": 13.4, "mean_absolute_difference_in_changes_between_members_as_percent_of_their_mean_size": 21.4}, "ωB97M-V in C-PCM against ωB97M-V": {"on_each_member's_sign": {"agree": 4, "disagree": 0}, "on_each_pair's_order": {"agree": 4, "disagree": 0, "too_close_to_tell": 2}, "mean_difference": -4.62, "mean_absolute_difference_as_percent_of_the_mean_size": 4.0, "mean_absolute_difference_in_changes_between_members_as_percent_of_their_mean_size": 19.3}, "CCSD(T) against ωB97M-V": {"on_each_member's_sign": {"agree": 2, "disagree": 0}, "on_each_pair's_order": {"agree": 0, "disagree": 0, "too_close_to_tell": 1}, "mean_difference": -3.95, "mean_absolute_difference_as_percent_of_the_mean_size": 3.6, "mean_absolute_difference_in_changes_between_members_as_percent_of_their_mean_size": 26.2}}}]}